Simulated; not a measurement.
{"formula": "La2Ag7Al3", "space_group": "P2/m", "property": "plasma frequency and Fermi velocity", "method": {"name": "r²SCAN", "program": "The DFT code and BoltzTraP2 26.3.1", "known_error": "In our tests on 28 metals, its plasma frequencies missed the measured ones by 13% in the median and were mostly too high, most of all in the magnets Fe and FeSn, at 1.7 and 2.6 times the measured."}, "notes": ["BoltzTraP2 interpolated the bands from 1694 irreducible k-points. The sums over the Fermi surface are at 300 K, without spin–orbit coupling. The plasma frequency is Drude's, unscreened. All electrons are taken to have one mean free path λ, which isn't calculated. Correlations that make electrons heavier are left out."], "structure": {"cell": {"a": 5.678, "b": 4.553, "c": 9.474, "beta": 90.66}, "sites": [["La", "2m", 0.243, 0, 0.7482], ["Ag", "1b", 0, 0.5, 0], ["Ag", "1e", 0.5, 0.5, 0], ["Ag", "1f", 0, 0.5, 0.5], ["Ag", "2m", 0.2535, 0, 0.0943], ["Ag", "2m", 0.2693, 0, 0.4113], ["Al", "1h", 0.5, 0.5, 0.5], ["Al", "2n", 0.2479, 0.5, 0.2489]], "relaxed_in": "r²SCAN", "starting_structure": "a guess, made by putting other elements into another crystal's structure, and relaxing or resizing it with learned potentials"}, "values": {"plasma_frequency_eV": 4.15, "rms_fermi_velocity_1e5_m_per_s": 5.57, "resistivity_times_mean_free_path_1e-16_ohm_m2": 17.2, "lowest_plasma_frequency_eV": 3.69, "highest_plasma_frequency_eV": 4.38, "resistivity_times_mean_free_path_along_best_axis_1e-16_ohm_m2": 15.5, "resistivity_times_mean_free_path_along_worst_axis_1e-16_ohm_m2": 20.0}, "ground_state": {"method": "r²SCAN", "program": "dft", "energy_above_hull_meV_per_atom": 4, "magnetic_order": "none"}, "notes_on_the_results": {"notes": ["The plasma frequency is 4.38 eV along b, 4.35 at 3° from the normal to the ab plane and 3.69 at 3° from a, with a root mean square of 4.15. On their own k-mesh, these sums have 0.43 states per eV and atom at the Fermi level.", "The resistivity times λ is 15.5 × 10⁻¹⁶ Ω m² at 6° from the normal to the ab plane, 16.6 along b and 20.0 at 6° from a, with a harmonic mean of 17.2."]}, "run_times": {"this_property": ["r²SCAN single point with band energies, 8 runs (12 atoms, 180 k-points): from 13 s (bands at 91 k-points) to 46 s (bands at 847 k-points) on 16 vCPUs (AMD EPYC), summing to 3.4 min.", "BoltzTraP2, band interpolation and Boltzmann transport, 4 runs (12 atoms, 8 bands): from 5 s (91 irreducible k-points) to 20 s (1,694 irreducible k-points) on 4 vCPUs (AMD EPYC), summing to 39 s.", "Together these used 57 vCPU-minutes."]}}